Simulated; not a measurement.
{"reaction": "SnH3(CH3) + BH3 → SnH4 + BH2CH3", "what": "Exchange of ligands in the gas: CH3 on Sn changes places with H on the B of BH3.", "about": "One reaction of two uncharged molecules in the gas. The first is a precursor for atomic layer or chemical vapour deposition, a fragment of one or the product of its earlier exchanges, and the other a co-reactant, etchant, by-product or radical that it may meet. Such reactions run where doses overlap, and are only analogues of those on a surface. The reaction was listed by rule, so the same pair may react faster in another way, and its molecules may never have been made. Each is taken as a monomer, though some, such as BH3 and many of Al's, dimerise. Formulas show which atoms are joined, and no multiple bonds.", "method": {"program": "PySCF 2.15.1, in Gaussian basis sets with density fitting. Elements beyond Kr have scalar-relativistic core potentials, and lighter ones no relativity.", "search": "The learned potential OrbMol-v2 searched each molecule's shapes, conformers and spins. It sought the path from random guesses with the bonds half made, and by drawing the free molecules together, and followed each saddle down on both sides. Isomers of one complex are taken to interconvert freely.", "structures": "The lowest few forms of each molecule and the lowest path's saddles were relaxed in ωB97X-D3(BJ), in def2-TZVP with def2-SVP on C and H. So were that path's intermediates, and the reactants' complex and the deepest one where the potential binds them by over 34 kJ/mol, in one whole spin. That functional also gave the harmonic vibrations (by finite differences), the dipoles, the Mayer bond orders and the Hirshfeld charges, whose free atoms are spherical, spin-restricted Hartree–Fock ones.", "energies": "Single points on those structures in def2-TZVPD, with no counterpoise correction. ωB97M-V is the main method, and each molecule has the spin that is lowest in it. Open shells are unrestricted, and so is a singlet saddle, pair's complex or molecule with a partly filled d shell, where ωB97X-D3(BJ) finds that lower. Those states were tested for stability only in that functional, from which the others start. The d⁰ molecules of Cr, Ru and Os were tested too, unless a doubt says otherwise, but are taken as open shells only where all four functionals prefer that by 8 kJ/mol or more, since exact exchange favours it. Other singlet molecules are restricted and untested. r²SCAN has no exact exchange, and usually puts barriers too low. Spin–orbit coupling is left out, but for the levels of free O, OH and halogen atoms, which are from separate first-order PBE0 runs in our DFT code.", "CCSD(T)": "On restricted Hartree–Fock orbitals with a frozen core, in def2-TZVPP, plus MP2's change on going to def2-QZVPP. It isn't extrapolated to a complete basis. Transition metals' outer s and p shells, and the d shells of Ga to Br and In to I, are correlated in these valence bases with no counterpoise correction, which overbinds their saddles and complexes (by up to 26 kJ/mol, or 39%, in a few tests in MP2).", "thermal_terms": "Ideal gases at 1 bar, of rigid rotors with unscaled harmonic vibrations, each in one conformer. The entropy of modes under about 100 cm⁻¹ is damped by Grimme's formula. All the methods share these terms.", "rates": "Transition-state theory from the free reactants over each saddle, with Eckart's tunnelling. That is in series with their meeting, as hard spheres 5 Å across, and with the products' parting, by detailed balance with such a meeting (or for a single product, with its falling apart at kT/h). They're forward rates, in the limit of high pressure, with any complex in a steady state. An error of 10 kJ/mol changes one eightfold at 300 °C. The shared entropies' error can be tenfold too, and isn't in the spread."}, "known_errors": ["Against measurements on small molecules, ωB97M-V missed three of our five marks. Its reaction enthalpies are off by 7 kJ/mol on average (8%) in 27 cases with no transition metal, which passed, and by 20 (24%) in 14 with one, which missed. Its 16 rates of abstraction are off threefold on average, which passed. Its 12 other rates are off twentyfold, and their changes between like cases by 106%, which missed. The worst are its only two of transition metals: Ti(NMe2)4 with NH3 is ten million times too slow, for no known reason, and Fe(CO)4 with H2, which changes spin, 20,000 times too fast. Its 20 activation energies are off by 7 kJ/mol (42%), which missed. In that order CCSD(T), which lacks that Ti case, is off by 6%, 16%, elevenfold, eightfold and 21%. Four more cases have no calculated rate. Nearly all the rates are of silanes and germanes, and none is of Mo, W, Ru, Rh or Ir, nor of an exchange between centres, a silylation, an addition to an oxo or a transfer of O.", "In 47 random cases with a rate, most of them small, a separate search from other random starts gave one over ten times higher in 1 (2%), by 300,000 times, and over ten times lower in 2.", "DFT refines only the potential's lowest saddle for a stage, unless that fails. "], "molecules": {"SnH3(CH3)": {"spin": "singlet", "reacting_bonds": ["Sn–C 2.13 Å, order 1.04"], "charges_e": ["Sn +0.39"], "dipole_D": 0.78, "symmetry_number": 3}, "BH3": {"spin": "singlet", "reacting_bonds": ["B–H 1.20 Å, order 0.98"], "charges_e": ["B +0.18"], "dipole_D": 0.0, "symmetry_number": 6}, "SnH4": {"spin": "singlet", "reacting_bonds": ["Sn–H 1.70 Å, order 0.95"], "charges_e": ["Sn +0.35"], "dipole_D": 0.0, "symmetry_number": 12}, "BH2CH3": {"spin": "singlet", "reacting_bonds": ["B–C 1.56 Å, order 1.16"], "charges_e": ["B +0.18"], "dipole_D": 0.71, "symmetry_number": 1}}, "reaction_enthalpy_at_298_K_kJ_mol": {"ωB97M-V": -35.1, "PW6B95-D3(BJ)": -35.6, "PBE0-D3(BJ)": -37.6, "r²SCAN-D4": -38.4, "CCSD(T)": -25.4, "range": "13.0 kJ/mol, 38% of their mean size", "signs": "agree"}, "of_which_zero_point_kJ_mol": -1.0, "reaction_entropy_at_298_K_J_mol_K": 4.3, "ωB97M-V_reaction_free_energy_at_1_bar_kJ_mol": {"100 °C": -36.8, "200 °C": -37.2, "300 °C": -37.5, "400 °C": -37.9}, "paths": [{"whole_spin": "singlet", "tries": 192, "path": "The lowest found. A lower one may exist.", "stages": [{"saddle_between": "the reactants' complex and the products' complex, by descents in DFT", "imaginary_mode_cm-1": "296i", "enthalpy_over_the_free_reactants_at_298_K_kJ_mol": {"ωB97M-V": 35.7, "PW6B95-D3(BJ)": 28.5, "PBE0-D3(BJ)": 22.4, "r²SCAN-D4": 24.3, "CCSD(T)": 38.9, "range": "16.5 kJ/mol, 55% of their mean size", "signs": "agree"}, "of_which_zero_point_kJ_mol": 13.6, "entropy_at_298_K_J_mol_K": -140.9, "parting": ["Sn–C 2.23 Å, order 0.71", "B–H 1.21 Å, order 0.81"], "forming": ["Sn–H 2.27 Å, order 0.14", "B–C 2.02 Å, order 0.45"], "other_bonds_between_the_two": ["Sn–B 2.65 Å, order 0.20"], "charge_on_the_first_reactants_atoms_e": 0.23, "structure_Å": "Sn 0.00 0.00 0.00; C -2.07 0.77 0.31; H -2.95 1.19 -0.18; H -2.44 -0.15 0.80; H -1.79 1.52 1.06; H 1.13 1.20 -0.39; H 0.09 -1.45 -0.87; H 0.18 -0.37 1.67; B -1.80 0.98 -1.68; H -1.99 2.16 -1.79; H -2.65 0.22 -2.08; H -0.69 0.66 -2.06"}], "lowest_complexes_found": [{"what": "the reactants' complex", "enthalpy_over_the_free_reactants_at_298_K_kJ_mol": {"ωB97M-V": -59.3, "PW6B95-D3(BJ)": -70.7, "PBE0-D3(BJ)": -78.9, "r²SCAN-D4": -78.1, "range": "19.6 kJ/mol, 27% of their mean size", "signs": "agree"}, "entropy_at_298_K_J_mol_K": -120.6, "parting": ["Sn–C 2.11 Å, order 1.09", "B–H 1.30 Å, order 0.54"], "forming": ["Sn–H 1.90 Å, order 0.39", "B–C 3.43 Å, order 0.00"], "other_bonds_between_the_two": ["Sn–B 2.45 Å, order 0.33", "H–B 1.23 Å, order 0.79"], "charge_on_the_first_reactants_atoms_e": 0.26}]}], "rates": {"°C": [100, 200, 300, 400], "log10_rate_constant_cm3_per_molecule_and_s": {"ωB97M-V": [-18.8, -17.6, -16.8, -16.2], "PW6B95-D3(BJ)": [-17.8, -16.8, -16.1, -15.6], "PBE0-D3(BJ)": [-16.9, -16.1, -15.5, -15.1], "r²SCAN-D4": [-17.2, -16.3, -15.7, -15.3], "CCSD(T)": [-19.2, -17.9, -17.0, -16.4], "range": [2.3, 1.8, 1.5, 1.3]}, "ωB97M-V_log10_chance_per_collision": [-9.6, -8.4, -7.6, -7.1], "ωB97M-V_limited_at_300_°C_by": "a saddle", "ωB97M-V_tunnelling_factor_at_the_highest_saddle": [1.1, 1.0, 1.0, 1.0]}, "run_times": ["search over shapes, conformers and spins, with the learned potential OrbMol-v2, 4 runs (4 to 8 atoms): 12 to 16 s each on 4 vCPUs (AMD EPYC, Intel Xeon).", "ωB97X-D3(BJ) relaxations and vibrations, and single points in four functionals, in PySCF, 4 runs (4 to 8 atoms): 14 to 163 s each on 4 vCPUs (AMD EPYC, Intel Xeon).", "search for a reaction's path, with the learned potential OrbMol-v2, 2 runs (12 atoms): 245 to 459 s each on 16 vCPUs (AMD EPYC).", "ωB97X-D3(BJ) saddle search and vibrations, and single points in four functionals, in PySCF (12 atoms): 889 s on 4 vCPUs (Intel Xeon).", "ωB97X-D3(BJ) relaxation of a complex, its vibrations, and single points in four functionals, in PySCF (12 atoms): 385 s on 4 vCPUs (Intel Xeon).", "CCSD(T) in a triple-zeta basis, and MP2 in that and a quadruple-zeta one, in PySCF (12 atoms): 291 s on 8 vCPUs (AMD EPYC).", "CCSD(T) in a triple-zeta basis, and MP2 in that and a quadruple-zeta one, in PySCF, 4 runs (4 to 8 atoms): 5 to 155 s each on 4 vCPUs (AMD EPYC, Intel Xeon)."]}